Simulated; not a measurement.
{"film": "amorphous In–Ga oxide (In:Ga = 1:1)", "defect": "an oxygen vacancy", "series": "Oxygen vacancies in amorphous In–Ga oxide (In:Ga = 1:1), from site to site", "method": "Plane-wave PAW DFT in our DFT code, at the one k-point (¼, ¼, ¼) and at the film's own fixed lattice. r²SCAN found the structures, with the middle of a smooth cutoff at 330 eV in the searches and then at 540 eV. HSE06, DD-PBE0 and HISS are single points at those structures, at 510 eV. DD-PBE0 has 1/ε∞ = 0.275 of exact exchange, by the film's calculated ε∞, and HISS is a double range-separated hybrid. An even number of electrons was relaxed without spin, and then tested for a lower magnetic state in r²SCAN, but in the hybrids only at saddles with a narrow gap. \"HSE06, relaxed\" is no single point, but has each structure converged again in HSE06. At each charge DFT relaxed starting structures about the site, and for a full shell that stayed there a learned potential proposed more. The lowest form at the site was taken, which needn't be the lowest in the cell. Where hops were searched, it then settled, step by step, into any lower minimum that it reaches with its electrons kept, either over less than 0.2 eV or, if that minimum is no hop away, by a way no higher than its lowest hop. Values are for the settled form unless they say otherwise. A vacancy lies at that O site of the perfect film which is left over when all O are matched to those by the least movement, so it can move while trapped electrons stay on some of the same metals. An ionised one often settles at another site, and its main level then includes that move. Annealing, which wasn't done, would let an ionised one find lower sites and the glass close up further about it, and so raise its levels. A hop moves an O or H by over 1.5 Å to another site, or changes what an H is bonded to. It keeps any trapped electrons at every minimum and saddle on its way, and in r²SCAN has a barrier back of at least 0.15 eV. Its barrier is r²SCAN's highest saddle over the start, with no zero-point energy or correction for images. Where it has several, those within 0.1 eV of that one were tested too, and some lower ones, as where its prefactor is large. Its rate adds the waiting time over any of them that lengthens the wait by a quarter or more in some method. An untested one may still be the slowest. A rate is along that one way, and counts no time in any minimum but the start. A hop's end may fall further. A single hop may be undone, so these aren't the activation energies of diffusion. Climbing-image nudged elastic bands (NEBs) ran towards the likeliest neighbouring minima. A saddle was sought at each hump, and any that converged was relaxed down both sides, until saddles, or NEBs with no hump, joined the two ends, or a few rounds had run. The lowest hops found are given, with each sort of end in turn. Rates are from harmonic transition-state theory with quantum modes and no thermal expansion, times Skodje and Truhlar's tunnelling factor for a parabolic barrier. A prefactor is one saddle's rate divided by exp(−barrier/kT), so it includes the zero-point energy, which the barrier leaves out. Every method's rate has r²SCAN's prefactor, in which any other mode within 15 cm⁻¹ of zero counts as 15. The modes are the whole cell's, at the lower cutoff. Structures and charges are r²SCAN's. In, Ga and Zn count as bonded to O within 2.65, 2.35 and 2.5 Å, and to H within 2.45, 2.2 and 2.25. A bond to O is broken or made if it passes that by 0.15 Å on both sides. Coordinates are in Å from the O, the vacant site, the H or the middle of two H.", "film's_making": "The film is modelled by 8 cubic, periodic and stoichiometric cells of 180 atoms, with no surface and no hydrogen of their own. A learned potential cooled each from a melt, at 10 K/ps from 1,900 to 700 K, at no pressure. r²SCAN relaxed the cells to zero pressure, though a cube keeps a shear stress of about 1 GPa, and aged them: it put a vacancy (neutral, and +2) or a proton at each O, or a hydride beside each metal atom, relaxed, undid that and relaxed again, and kept any form that was over 0.04 eV lower with no O–O or metal–metal bond. A wider search can still find lower ones. A sputtered or ALD film isn't made so, and its structure may differ.", "known_errors": "At 34 sites r²SCAN's search was repeated with twice the effort and another seed. Of their 50 lowest barriers, 37 stayed within 0.05 eV. The rest moved by a median of 24%, and three several-fold, mostly as the defect began in another form. At the full cutoff and with opposite finite differences, 12 hops' r²SCAN prefactors moved by 0.08 of a decade (root mean square; 20%), but the harmonic approximation itself wasn't tested. Converged again in cells eight times as large, in r²SCAN at the lower cutoff, 61 barriers moved by 0.10 eV (root mean square; 12% of their mean), and most where the defect rearranges the film widely. Nine more had saddles whose filled level lay over r²SCAN's conduction edge or within 0.3 eV of it, and at least four of those ionised. Even with their electrons kept at the defect, the nine fell by 25% on average (17% in HSE06 at those structures), and two by over 75%. At the same structures, 31 r²SCAN barriers differed in VASP by 0.05 eV (root mean square; 6%). Against the RPA at the same structures, 36 barriers of defects with H were on average 12% lower in r²SCAN, and 7 to 8% in HSE06 and DD-PBE0, while HISS's scattered by 12%. For 24 of bare vacancies, the root mean square difference was 5% in HSE06 and DD-PBE0, 10% in r²SCAN and 14% in HISS. ", "lab_check": "We found no measured barrier or rate that is known to be this defect's, so these values are unchecked. Models of films' anneals and transistors' drift that were built on like calculations have missed their tests against measurements.", "cell": {"atoms": "In36 Ga36 O108", "side_Å": 13.14, "film's_density_g/cm³": 6.02}, "site": "cell 1, site 140 (InGa2), an O that was chosen at random, apart from its cell's others", "charges": [{"charge": "+2", "start": {"vacant_O_site_in_the_perfect_film": {"its_metals_(and_how_many_O_each_has)": "Ga at 1.84 Å (4 O), Ga at 1.86 Å (4 O), In at 2.08 Å (6 O)", "Bader_charge_e": -1.32, "electron's_potential_energy_over_the_mean_at_O_eV": -0.05}}, "search": "12 relaxations at neighbouring places, 25 NEBs and 27 saddles", "hops": [{"hop": "the vacancy moves", "saddles_on_the_way": 3, "at_the_highest": "a rearrangement on the way", "film's_change": {"furthest_move": "O by 1.66 Å", "move_over_0.5_Å": "8 O, 2 Ga and 1 In", "bonds_broken": "3 In–O and 4 Ga–O", "bonds_made": "5 In–O and 7 Ga–O"}, "saddle": {"its_unstable_mode_moves_most": "Ga", "moving_O's_metals": "Ga at 1.90 Å (5 O), Ga at 1.93 Å (4 O), Ga at 1.99 Å (6 O)", "atoms_within_3.5_Å_of_the_moving_O_xyz": "O 0.00 0.00 0.00; Ga -0.34 1.49 1.13; Ga 1.63 -0.47 -0.92; Ga -0.43 -1.80 0.73; Ga -1.56 -0.44 -1.84; O 0.83 -2.15 -0.85; O -2.20 -1.34 -0.45; O 1.53 1.11 1.99; O -2.27 1.44 0.74; O -1.74 -1.11 2.06; O 2.09 1.13 -1.71; O 0.13 2.98 0.09; O -1.49 1.32 -2.36; O 0.84 -2.04 2.28; In 0.61 2.55 -1.95; Ga -3.10 -0.17 1.16; O 3.27 -0.77 -0.21", "imaginary_wavenumber_cm⁻¹": 86}, "end": {"metals_about_the_emptied_site": "Ga3"}, "end_over_the_start_eV": {"r²SCAN": 0.46, "HSE06": 0.57, "DD-PBE0": 0.61, "HISS": 0.79, "HSE06, relaxed": 0.54}, "barrier_eV": {"r²SCAN": 0.65, "HSE06": 0.71, "DD-PBE0": 0.74, "HISS": 0.84, "HSE06, relaxed": 0.68}, "barrier's_range_across_methods": {"eV": 0.19, "percent_of_their_mean": 26}, "zero-point_change_eV": -0.06, "other_saddles_that_slow_it": [{"over_r²SCAN's_highest_eV": {"r²SCAN": -0.07, "HSE06": -0.03, "DD-PBE0": -0.02, "HISS": 0.04}, "imaginary_wavenumber_cm⁻¹": 80, "zero-point_change_eV": -0.09, "prefactor_THz": {"100 °C": 560.0, "250 °C": 410.0, "400 °C": 350.0}}], "rates": {"100 °C": {"prefactor_THz": 140.0, "log10_of_the_rate_per_second": {"r²SCAN": 5.3, "HSE06": 4.5, "DD-PBE0": 4.1, "HISS": 2.5, "HSE06, relaxed": 4.9}, "range_in_decades": 2.8}, "250 °C": {"prefactor_THz": 120.0, "log10_of_the_rate_per_second": {"r²SCAN": 7.8, "HSE06": 7.1, "DD-PBE0": 6.9, "HISS": 5.7, "HSE06, relaxed": 7.4}, "range_in_decades": 2.0}, "400 °C": {"prefactor_THz": 110.0, "log10_of_the_rate_per_second": {"r²SCAN": 9.1, "HSE06": 8.6, "DD-PBE0": 8.4, "HISS": 7.5, "HSE06, relaxed": 8.9}, "range_in_decades": 1.6}}, "notes": ["Its rates count the other saddle given too, while the barrier and the prefactor beside them are those of r²SCAN's highest alone. A height over it is from single points at both saddles, as the search left them, with spin tested only at a narrow gap. Relaxed HSE06 takes HSE06's."]}, {"hop": "the vacancy moves", "saddles_on_the_way": 2, "film's_change": {"furthest_move": "O by 2.16 Å", "move_over_0.5_Å": "8 O, 1 Ga and 2 In", "bonds_broken": "5 In–O and 3 Ga–O", "bonds_made": "7 In–O and 3 Ga–O"}, "saddle": {"its_unstable_mode_moves_most": "O", "moving_O's_metals": "Ga at 1.95 Å (5 O), In at 2.09 Å (6 O), In at 2.16 Å (7 O)", "atoms_within_3.5_Å_of_the_moving_O_xyz": "O 0.00 0.00 0.00; Ga -1.17 -0.76 -1.36; In 1.70 0.85 0.89; In -1.10 -0.66 1.74; O -1.09 -2.28 -0.03; O -2.27 0.78 -1.14; O 0.46 0.42 2.69; In 0.94 -2.61 0.34; O 2.36 -1.20 1.04; O 0.05 -0.70 -2.79; O 2.43 1.38 -1.03; In -1.22 2.55 -1.51; O -2.21 1.51 1.99; O 0.27 -2.34 2.39", "imaginary_wavenumber_cm⁻¹": 79}, "end": {"metals_about_the_emptied_site": "In2Ga"}, "end_over_the_start_eV": {"r²SCAN": -0.55, "HSE06": -0.75, "DD-PBE0": -0.78, "HISS": -0.98, "HSE06, relaxed": -0.75}, "barrier_eV": {"r²SCAN": 0.78, "HSE06": 0.81, "DD-PBE0": 0.83, "HISS": 0.91, "HSE06, relaxed": 0.82}, "barrier's_range_across_methods": {"eV": 0.14, "percent_of_their_mean": 17}, "zero-point_change_eV": -0.05, "rates": {"100 °C": {"prefactor_THz": 57.0, "log10_of_the_rate_per_second": {"r²SCAN": 3.3, "HSE06": 2.8, "DD-PBE0": 2.6, "HISS": 1.4, "HSE06, relaxed": 2.6}, "range_in_decades": 1.9}, "250 °C": {"prefactor_THz": 49.0, "log10_of_the_rate_per_second": {"r²SCAN": 6.2, "HSE06": 5.9, "DD-PBE0": 5.7, "HISS": 4.9, "HSE06, relaxed": 5.8}, "range_in_decades": 1.3}, "400 °C": {"prefactor_THz": 46.0, "log10_of_the_rate_per_second": {"r²SCAN": 7.9, "HSE06": 7.6, "DD-PBE0": 7.5, "HISS": 6.8, "HSE06, relaxed": 7.5}, "range_in_decades": 1.0}}}, {"hop": "the vacancy moves", "saddles_on_the_way": 1, "film's_change": {"furthest_move": "O by 2.00 Å", "move_over_0.5_Å": "5 O", "bonds_broken": "2 In–O and 1 Ga–O", "bonds_made": "3 In–O and 3 Ga–O"}, "saddle": {"its_unstable_mode_moves_most": "O", "moving_O's_metals": "Ga at 1.78 Å (4 O), In at 2.04 Å (6 O), Ga at 2.32 Å (6 O)", "atoms_within_3.5_Å_of_the_moving_O_xyz": "O 0.00 0.00 0.00; Ga -1.61 -0.36 -0.66; In 1.73 0.20 -1.07; Ga 0.41 1.27 1.90; O 0.11 -0.70 2.30; Ga 0.98 -1.94 1.18; O 2.08 1.21 0.95; O -1.78 0.71 -2.09; O 2.52 -1.41 0.24; O 0.81 -0.43 -2.85; O -3.02 -0.03 0.53; O -1.40 1.36 2.38; O -2.23 -2.10 -0.77; O 0.42 3.24 1.16; O 0.52 -3.43 0.11", "imaginary_wavenumber_cm⁻¹": 158}, "end": {"metals_about_the_emptied_site": "InGa2"}, "end_over_the_start_eV": {"r²SCAN": 0.0, "HSE06": 0.09, "DD-PBE0": 0.11, "HISS": 0.2, "HSE06, relaxed": 0.1}, "barrier_eV": {"r²SCAN": 0.81, "HSE06": 0.77, "DD-PBE0": 0.76, "HISS": 0.73, "HSE06, relaxed": 0.79}, "barrier's_range_across_methods": {"eV": 0.08, "percent_of_their_mean": 10}, "zero-point_change_eV": -0.01, "rates": {"100 °C": {"prefactor_THz": 13.0, "log10_of_the_rate_per_second": {"r²SCAN": 2.2, "HSE06": 2.7, "DD-PBE0": 2.9, "HISS": 3.2, "HSE06, relaxed": 2.5}, "range_in_decades": 1.0}, "250 °C": {"prefactor_THz": 14.0, "log10_of_the_rate_per_second": {"r²SCAN": 5.4, "HSE06": 5.7, "DD-PBE0": 5.8, "HISS": 6.1, "HSE06, relaxed": 5.6}, "range_in_decades": 0.7}, "400 °C": {"prefactor_THz": 15.0, "log10_of_the_rate_per_second": {"r²SCAN": 7.1, "HSE06": 7.4, "DD-PBE0": 7.5, "HISS": 7.7, "HSE06, relaxed": 7.3}, "range_in_decades": 0.6}}}]}, {"charge": "0", "start": {"vacant_O_site_in_the_perfect_film": {"its_metals_(and_how_many_O_each_has)": "Ga at 1.84 Å (4 O), Ga at 1.86 Å (4 O), In at 2.08 Å (6 O)", "Bader_charge_e": -1.32, "electron's_potential_energy_over_the_mean_at_O_eV": -0.05}, "trapped_electrons": {"of_the_highest_filled_level": "Ga with 3 O has 21% (and gains 0.60 e), In with 5 O has 18% (and gains 0.51 e)", "closest_of_those_metals": "Ga–In at 2.70 Å, against 3.28 in the perfect film"}}, "search": "13 relaxations at neighbouring places, 16 NEBs and 19 saddles", "ionising": "It can give electrons to the conduction band. In r²SCAN the lowest such way found has its top 0.26 eV over the start. That is only an upper bound, and has no rate, since the band lies well over its true edge at this k-point.", "hops": "None with a converged saddle and its electrons trapped all the way was found within about 3.5 eV, which doesn't show that there is none."}], "note_on_the_runs": "A run of rough relaxations has up to four, with the time of all and the steps of the longest.", "run_times": ["rough r²SCAN relaxations of a search, in our DFT code, 7 runs (179 atoms): 57 to 584 s each on 8 vCPUs (AMD EPYC).", "rough r²SCAN bands, with their saddles and descents, in our DFT code, 41 runs (179 atoms): 207 to 1,954 s each on 8 vCPUs (AMD EPYC).", "r²SCAN saddle search and single point, in our DFT code, 4 runs (179 atoms): 262 to 723 s each on 8 vCPUs (AMD EPYC).", "single points in HSE06, DD-PBE0, HISS, with the search for lower states, in our DFT code, 6 runs (179 atoms): 42 to 60 s each on one H200.", "HSE06 saddle search and single point, in our DFT code, 3 runs (179 atoms): 32 to 39 s each on one H200.", "r²SCAN relaxation and single point, in our DFT code, 3 runs (179 atoms): 270 to 328 s each on 8 vCPUs (AMD EPYC).", "HSE06 relaxation and single point, in our DFT code, 3 runs (179 atoms): 25 to 27 s each on one H200.", "the whole cell's rough r²SCAN force constants, by finite differences, in our DFT code, 4 runs (179 atoms): 180 to 223 s each on one H200.", "the whole cell's rough r²SCAN force constants, by finite differences, in our DFT code (179 atoms): 220 s on one H100.", "single points in r²SCAN, HSE06, DD-PBE0, HISS, with the search for lower states, in our DFT code, 2 runs (179 atoms): 46 to 60 s each on one H100."]}